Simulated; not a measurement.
{"formula": "Ba2ScO3Br", "space_group": "P4/nmm", "property": "elastic stiffness", "method": {"name": "r²SCAN, from the stresses under strains of about 1% with the atoms relaxed, at 0 K", "program": "dft", "known_error": "In our tests of r²SCAN on semiconductors and insulators without moments, the bulk modulus was typically 6% from the measured one (167 crystals), and the shear modulus 4%, mostly too high (57)."}, "notes": ["The constants are the independent ones, in Voigt's notation, with x along a and y in the plane of a and b.", "The first three moduli are a polycrystal's, as Hill's means of Reuss's and Voigt's bounds, and they give the sound speeds and the Debye temperature. The hydrostatic bulk modulus is a single crystal's, in the limit of zero pressure. The minimum conductivity is Cahill's estimate of what vibrations alone would carry in the same solid fully disordered, at high temperature, and isn't the crystal's.", "An elastically stable crystal can still have unstable vibrations.", "The remaining notes are on the crystal's structure and ground state.", "The gap in r²SCAN is typically 20 to 30% too narrow, by our tests."], "values": {"bulk_modulus_GPa": 54.0, "shear_modulus_GPa": 35.1, "young_modulus_GPa": 86.5, "poisson_ratio": 0.23, "elastically_stable": true, "elastic_constants_GPa": {"C11": 128, "C12": 60.2, "C13": 31.1, "C33": 51.9, "C44": 30.3, "C66": 69.3}, "density_g_per_cm3": 5.38, "hydrostatic_bulk_modulus_GPa": 46.7, "bulk_modulus_bounds_GPa": [46.7, 61.4], "shear_modulus_bounds_GPa": [31.8, 38.3], "universal_anisotropy_index": 1.3, "bulk_over_shear_modulus": 1.54, "young_moduli_along_x_y_z_GPa": [93.3, 93.3, 41.6], "linear_compressibilities_along_x_y_z_per_TPa": [2.66, 2.66, 16.1], "longitudinal_sound_speed_km_per_s": 4.33, "transverse_sound_speed_km_per_s": 2.55, "mean_sound_speed_km_per_s": 2.83, "debye_temperature_K": 312, "minimum_lattice_thermal_conductivity_W_per_m_K": 0.72}, "structure": {"origin_choice": 2, "cell": {"a": 4.219, "c": 15.51}, "sites": [["Ba", "2c", 0.25, 0.25, 0.0923], ["Ba", "2c", 0.25, 0.25, 0.3342], ["Sc", "2c", 0.25, 0.25, 0.7966], ["O", "2c", 0.25, 0.25, 0.923], ["O", "4f", 0.75, 0.25, 0.2232], ["Br", "2c", 0.25, 0.25, 0.5796]], "relaxed_in": "r²SCAN", "starting_structure": "a guess, made by putting other elements into another crystal's structure, and relaxing or resizing it with learned potentials"}, "ground_state": {"method": "r²SCAN", "program": "dft", "energy_above_hull_meV_per_atom": 0, "magnetic_order": "none"}, "run_times": {"this_property": ["r²SCAN relaxation in a fixed cell for the elastic constants, 4 runs (14 atoms, 64 k-points): from 7 s to 44 s (both of those: 6 steps) on 16 vCPUs, summing to 86 s.", "r²SCAN relaxation in a fixed cell for the elastic constants (14 atoms, 64 k-points, 1 step): 6 s on 4 vCPUs (AMD EPYC).", "Together these used 23 vCPU-minutes."]}}